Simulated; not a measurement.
{"material": "amorphous Si₆₂Al₂₆Y₁₂ oxynitride with 5% N", "family": "silicate, aluminate and oxynitride glasses", "design": {"Al": 26, "Mg": 0, "Sr": 0, "La": 0, "Y": 12, "Sc": 0, "Ta": 0, "Ti": 0, "nitrogen": 5}, "nominal_atomic_percent": {"Si": 22.42, "Al": 9.4, "Y": 4.34, "O": 60.65, "N": 3.19}, "method": "One small cell of this glass, which a learned potential quenched from the melt. r²SCAN in the DFT code relaxed the atoms without spin, in a cell whose volume the potential had set, and HSE06 was run on the result. A gap lies between a cell's highest filled and lowest empty levels at Γ, so tail and defect states count. The formation energy is from the elements' crystals and O₂ and N₂ molecules, with no correction. The quench is many orders of magnitude faster than any real melt's, and the glass has no hydrogen or pores, so a deposited film may be denser or lighter. This composition may crystallise, unmix or lose nitrogen when it is really melted.", "check_against_measurements": "None of these values has been checked against measurements.", "atoms_in_the_cell": {"Al": 7, "N": 3, "O": 48, "Si": 18, "Y": 4}, "shows_crystalline_order": false, "formation_energy_ev_per_atom": -2.918, "r2scan_gap_ev": 4.018, "hse06_gap_ev": 4.988, "relaxation": {"converged": true, "steps": 7, "energy_change_ev": -0.126, "largest_force_left_ev_per_angstrom": 0.052}, "structure_from_the_learned_potential": {"cubic_cell_side_angstrom": 10.337, "positions_angstrom": {"Al": [[5.543, 9.662, 4.499], [8.522, 2.002, 0.932], [3.07, 3.027, 6.31], [4.561, 4.743, 0.031], [9.961, 3.93, 1.679], [7.666, 3.985, 8.772], [1.428, 9.15, 0.943]], "N": [[6.535, 8.896, 3.089], [7.884, 9.983, 9.274], [8.198, 3.692, 1.65]], "O": [[4.908, 6.897, 2.645], [5.69, 4.741, 1.638], [7.395, 5.422, 3.614], [3.28, 4.95, 1.471], [6.889, 3.975, 7.092], [6.486, 7.97, 0.554], [7.754, 2.34, 9.578], [8.35, 6.603, 5.898], [2.285, 0.305, 1.613], [9.962, 2.009, 5.072], [2.131, 8.101, 10.06], [9.698, 6.777, 3.652], [10.27, 2.314, 0.906], [4.229, 8.933, 1.466], [0.684, 3.647, 3.071], [5.506, 1.195, 8.789], [7.978, 0.747, 1.981], [5.77, 8.481, 8.414], [4.041, 3.097, 10.132], [4.725, 0.95, 0.942], [5.413, 6.283, 6.977], [9.364, 4.405, 4.952], [10.329, 9.637, 0.086], [0.934, 8.381, 2.4], [3.639, 2.458, 2.788], [0.748, 8.623, 5.116], [2.088, 1.603, 6.948], [9.182, 9.48, 3.736], [5.089, 8.746, 5.897], [7.026, 0.498, 4.534], [0.095, 1.027, 8.466], [6.255, 3.094, 3.573], [3.755, 5.985, 9.49], [0.578, 4.833, 0.523], [1.236, 6.059, 8.577], [1.669, 3.759, 5.521], [2.767, 1.13, 9.398], [9.328, 4.67, 8.657], [6.025, 4.717, 9.186], [4.308, 4.682, 3.967], [4.398, 2.398, 5.343], [3.299, 7.736, 7.674], [8.123, 7.298, 8.994], [9.998, 9.087, 7.704], [7.706, 1.3, 7.178], [1.362, 3.341, 8.851], [4.215, 0.048, 3.614], [4.088, 4.005, 7.361]], "Si": [[7.738, 10.071, 3.203], [1.563, 1.76, 8.481], [4.593, 3.039, 3.904], [0.025, 8.295, 3.695], [2.65, 7.024, 9.022], [9.633, 9.956, 9.052], [4.333, 1.548, 9.843], [5.47, 4.782, 7.553], [7.139, 1.046, 8.644], [6.977, 4.24, 2.573], [0.538, 4.697, 9.265], [8.677, 5.88, 4.526], [7.054, 8.406, 9.414], [4.888, 7.829, 7.202], [3.849, 0.075, 2.052], [5.603, 8.183, 1.905], [0.362, 3.438, 4.662], [4.371, 5.414, 2.536]], "Y": [[7.636, 2.455, 5.445], [9.559, 6.949, 7.562], [2.165, 2.764, 1.311], [0.369, 0.142, 6.068]]}}, "structure_relaxed_by_dft": {"cubic_cell_side_angstrom": 10.337, "positions_angstrom": {"Al": [[5.56, 9.627, 4.483], [8.516, 1.986, 0.961], [3.065, 3.062, 6.304], [4.584, 4.754, 0.044], [9.958, 3.919, 1.674], [7.674, 3.993, 8.755], [1.428, 9.11, 0.976]], "N": [[6.555, 8.859, 3.086], [7.891, 9.998, 9.294], [8.196, 3.668, 1.703]], "O": [[4.881, 6.906, 2.631], [5.676, 4.747, 1.652], [7.348, 5.42, 3.638], [3.273, 4.955, 1.455], [6.89, 4.001, 7.081], [6.523, 7.932, 0.54], [7.755, 2.352, 9.584], [8.332, 6.634, 5.882], [2.303, 0.27, 1.608], [9.954, 2.014, 5.072], [2.123, 8.068, 10.08], [9.639, 6.768, 3.605], [10.259, 2.306, 0.895], [4.271, 8.927, 1.428], [0.681, 3.631, 3.065], [5.513, 1.212, 8.77], [7.956, 0.717, 1.965], [5.765, 8.508, 8.426], [4.052, 3.114, 10.145], [4.738, 0.951, 0.929], [5.431, 6.308, 7.001], [9.35, 4.423, 4.931], [10.316, 9.612, 0.126], [0.985, 8.348, 2.462], [3.614, 2.456, 2.787], [0.658, 8.536, 5.17], [2.089, 1.637, 6.952], [9.209, 9.488, 3.715], [5.074, 8.751, 5.9], [7.049, 0.473, 4.534], [0.124, 1.017, 8.494], [6.229, 3.073, 3.571], [3.808, 6.002, 9.481], [0.555, 4.854, 0.531], [1.253, 6.05, 8.57], [1.662, 3.781, 5.505], [2.767, 1.163, 9.413], [9.338, 4.677, 8.641], [6.045, 4.718, 9.189], [4.274, 4.687, 3.96], [4.384, 2.416, 5.338], [3.296, 7.753, 7.689], [8.142, 7.322, 8.935], [9.987, 9.104, 7.721], [7.711, 1.324, 7.178], [1.369, 3.351, 8.887], [4.258, 0.047, 3.589], [4.093, 4.022, 7.361]], "Si": [[7.748, 10.043, 3.193], [1.569, 1.781, 8.482], [4.567, 3.051, 3.895], [0.004, 8.261, 3.699], [2.672, 7.02, 9.032], [9.65, 9.955, 9.084], [4.344, 1.564, 9.839], [5.477, 4.803, 7.566], [7.148, 1.057, 8.648], [6.952, 4.242, 2.586], [0.534, 4.715, 9.273], [8.635, 5.893, 4.522], [7.062, 8.403, 9.406], [4.885, 7.847, 7.212], [3.873, 0.048, 2.029], [5.63, 8.164, 1.883], [0.346, 3.449, 4.656], [4.34, 5.432, 2.537]], "Y": [[7.64, 2.448, 5.418], [9.595, 6.966, 7.505], [2.175, 2.764, 1.322], [0.331, 0.091, 6.05]]}}, "run_times": ["a learned potential's quench at 7 K/ps in LAMMPS, 4 melts to a run, 4 runs (401 atoms): 3,247 to 4,013 s each on 4 vCPUs (AMD EPYC, Intel Xeon).", "a learned potential's quench of 6 small cells in LAMMPS (80 atoms): 170 s on 4 vCPUs (AMD EPYC).", "r²SCAN relaxation, 6 runs (78 to 80 atoms): 29 to 60 s each on 16 vCPUs (AMD EPYC, Intel Xeon).", "r²SCAN single point, 6 runs (78 to 80 atoms): 8 to 23 s each on 16 vCPUs (Intel Xeon).", "HSE06 single point, 6 runs (78 to 80 atoms): 16 to 35 s each on 16 vCPUs (AMD EPYC, Intel Xeon)."]}